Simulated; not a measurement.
{"formula": "Sr3GeO", "space_group": "Imma", "property": "effective masses", "method": {"name": "r²SCAN+rVV10 without spin–orbit coupling or phonons, as the bare bands' conductivity masses, averaged over each edge's carriers at 300 K", "program": "The DFT code and BoltzTraP2 26.3.1", "known_error": "In our tests against HSE06 with spin–orbit coupling, r²SCAN's mean masses were 8% off for the electrons of 12 semiconductors and 13% off for the holes of nine, which were mostly too light."}, "notes": ["A carrier's mass is the harmonic mean over directions.", "The distance to the next band is the least at one k-point, among the states within 0.1 eV of the edge.", "The remaining notes are on the crystal's structure and ground state.", "A measured crystal that otherwise matches it is reported with a distortion to a lower symmetry, which the calculated one lacks."], "caution": "The crystal's structure or ground state is in some doubt; see the notes after the results.", "structure": {"cell": {"a": 7.086, "b": 10.046, "c": 7.129}, "sites": [["Sr", "4e", 0, 0.25, 0.061], ["Sr", "8g", 0.25, 0.5316, 0.25], ["Ge", "4e", 0, 0.25, 0.5044], ["O", "4a", 0, 0, 0]], "relaxed_in": "r²SCAN+rVV10", "starting_structure": "a guess, made by putting other elements into another crystal's structure, and relaxing or resizing it with learned potentials"}, "values": {"electron_mass_mₑ": 0.21, "electron_masses_by_direction_mₑ": {"along a": 0.21, "along b": 0.21, "along c": 0.22}, "electron_density_of_states_mass_mₑ": 0.32, "effective_density_of_conduction_states_at_300_K_per_cm3": 4.5e+18, "conduction_bottom_at": "Γ", "distance_to_the_next_conduction_band_eV": 0.0, "hole_mass_mₑ": 0.19, "hole_masses_by_direction_mₑ": {"along c": 0.14, "along a": 0.19, "along b": 0.31}, "hole_density_of_states_mass_mₑ": 0.23, "effective_density_of_valence_states_at_300_K_per_cm3": 2.7e+18, "valence_top_at": "Γ", "distance_to_the_next_valence_band_eV": 0.0}, "ground_state": {"method": "r²SCAN+rVV10", "program": "dft", "energy_above_hull_meV_per_atom": 0, "magnetic_order": "none"}, "notes_on_the_results": {"notes": ["The remaining notes are on the crystal's structure and ground state.", "In r²SCAN+rVV10, a gap as narrow as this crystal's is often half the real one, or less."]}, "run_times": {"this_property": ["r²SCAN+rVV10 single point with band energies, 6 runs (10 atoms, 108 k-points): from 7 s (bands at 38 k-points) to 11 s (bands at 320 k-points) on 16 vCPUs (AMD EPYC), summing to 53 s.", "BoltzTraP2, band interpolation and Boltzmann transport (10 atoms, 5 bands, 503 irreducible k-points): 11 s on 4 vCPUs (AMD EPYC).", "Together these used 15 vCPU-minutes."]}}